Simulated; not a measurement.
{"series": "The (110) films of Cu (fcc), with O on the upper face", "what_changes": "the thickness", "about": "These values are gathered from the members' own records, and the series may have further members that aren't given here. A pair of members is compared in the methods that have both. The methods disagree on it if two put it in opposite orders, each by more than any stated margin, and it's otherwise too close to tell if one is within that margin. Signs are counted likewise. A percentage is null where the mean size is within the margin. Agreement between methods doesn't show that they're right.", "quantities": [{"quantity": "the ballistic conductance per area along [1-10], in 1/(fΩ m²)", "methods_and_checks": ["Plane-wave DFT in VASP, for perfect, free-standing cuts through the crystal, relaxed in r²SCAN, and scaled to each other method's lattice. The cover has one atom in every 2 repeats of the bare film, or 5.5 per nm². It's perfectly ordered, so it changes the bands but scatters nothing. Its atoms lie 4.4 Å apart, in rows that are 4.1 Å apart and run at 55° to [1-10] and 35° to [001]. Sizes are nominal. The ballistic conductance counts the open channels at 300 K, and isn't a resistivity. It hasn't been checked against measurements."], "members": [{"member": "0.76 nm, of Cu12O", "r²SCAN": 0.747, "PBEsol": 0.738, "RPBE": 0.717}, {"member": "1.14 nm, of Cu18O", "r²SCAN": 0.659, "PBEsol": 0.668, "RPBE": 0.643}], "agreement": {"margin": 0.04, "all methods": {"on_each_member's_sign": {"agree": 2, "disagree": 0}, "on_each_pair's_order": {"agree": 1, "disagree": 0}}, "PBEsol against r²SCAN": {"on_each_member's_sign": {"agree": 2, "disagree": 0}, "on_each_pair's_order": {"agree": 1, "disagree": 0}, "mean_difference": 0.0, "mean_absolute_difference_as_percent_of_the_mean_size": 1.3, "mean_absolute_difference_in_changes_between_members_as_percent_of_their_mean_size": 20.5}, "RPBE against r²SCAN": {"on_each_member's_sign": {"agree": 2, "disagree": 0}, "on_each_pair's_order": {"agree": 1, "disagree": 0}, "mean_difference": -0.023, "mean_absolute_difference_as_percent_of_the_mean_size": 3.3, "mean_absolute_difference_in_changes_between_members_as_percent_of_their_mean_size": 15.9}}}, {"quantity": "the ballistic conductance per area along [001], in 1/(fΩ m²)", "methods_and_checks": ["Plane-wave DFT in VASP, for perfect, free-standing cuts through the crystal, relaxed in r²SCAN, and scaled to each other method's lattice. The cover has one atom in every 2 repeats of the bare film, or 5.5 per nm². It's perfectly ordered, so it changes the bands but scatters nothing. Its atoms lie 4.4 Å apart, in rows that are 4.1 Å apart and run at 55° to [1-10] and 35° to [001]. Sizes are nominal. The ballistic conductance counts the open channels at 300 K, and isn't a resistivity. It hasn't been checked against measurements."], "members": [{"member": "0.76 nm, of Cu12O", "r²SCAN": 0.643, "PBEsol": 0.637, "RPBE": 0.615}, {"member": "1.14 nm, of Cu18O", "r²SCAN": 0.621, "PBEsol": 0.63, "RPBE": 0.608}], "agreement": {"margin": 0.03, "all methods": {"on_each_member's_sign": {"agree": 2, "disagree": 0}, "on_each_pair's_order": {"agree": 0, "disagree": 0, "too_close_to_tell": 1}}, "PBEsol against r²SCAN": {"on_each_member's_sign": {"agree": 2, "disagree": 0}, "on_each_pair's_order": {"agree": 0, "disagree": 0, "too_close_to_tell": 1}, "mean_difference": 0.0015, "mean_absolute_difference_as_percent_of_the_mean_size": 1.2, "mean_absolute_difference_in_changes_between_members_as_percent_of_their_mean_size": null}, "RPBE against r²SCAN": {"on_each_member's_sign": {"agree": 2, "disagree": 0}, "on_each_pair's_order": {"agree": 0, "disagree": 0, "too_close_to_tell": 1}, "mean_difference": -0.0205, "mean_absolute_difference_as_percent_of_the_mean_size": 3.2, "mean_absolute_difference_in_changes_between_members_as_percent_of_their_mean_size": null}}}, {"quantity": "the adsorption energy over half a molecule, in eV", "methods_and_checks": ["Plane-wave DFT in VASP, for perfect, free-standing cuts through the crystal, relaxed in r²SCAN, and scaled to each other method's lattice. The cover has one atom in every 2 repeats of the bare film, or 5.5 per nm². It's perfectly ordered, so it changes the bands but scatters nothing. Its atoms lie 4.4 Å apart, in rows that are 4.1 Å apart and run at 55° to [1-10] and 35° to [001]. Sizes are nominal. The ballistic conductance counts the open channels at 300 K, and isn't a resistivity. It hasn't been checked against measurements."], "members": [{"member": "0.76 nm, of Cu12O", "r²SCAN": -1.72, "PBEsol": -1.68, "RPBE": -1.27}, {"member": "1.14 nm, of Cu18O", "r²SCAN": -1.71, "PBEsol": -1.67, "RPBE": -1.26}], "agreement": {"margin": 0.03, "all methods": {"on_each_member's_sign": {"agree": 2, "disagree": 0}, "on_each_pair's_order": {"agree": 0, "disagree": 0, "too_close_to_tell": 1}}, "PBEsol against r²SCAN": {"on_each_member's_sign": {"agree": 2, "disagree": 0}, "on_each_pair's_order": {"agree": 0, "disagree": 0, "too_close_to_tell": 1}, "mean_difference": 0.04, "mean_absolute_difference_as_percent_of_the_mean_size": 2.3, "mean_absolute_difference_in_changes_between_members_as_percent_of_their_mean_size": null}, "RPBE against r²SCAN": {"on_each_member's_sign": {"agree": 2, "disagree": 0}, "on_each_pair's_order": {"agree": 0, "disagree": 0, "too_close_to_tell": 1}, "mean_difference": 0.45, "mean_absolute_difference_as_percent_of_the_mean_size": 26.2, "mean_absolute_difference_in_changes_between_members_as_percent_of_their_mean_size": null}}}]}